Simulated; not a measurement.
{"formula": "Y2Pd4CuP3", "space_group": "P-4m2", "property": "Bader charges", "method": {"name": "r²SCAN, with Bader's analysis of the density", "program": "our DFT code", "known_error": "In our tests on over 100 crystals, our DFT code's and VASP's mean charges of an element differed by 0.01 e in the median, and by about 0.3 e at most, in perchlorates, where our DFT code's match a calculation with all the electrons."}, "notes": ["Sites are numbered by element in the order of the structure's list, and are given only where an element's atoms differ by 0.05 e or more.", "A Bader charge is not an oxidation state: in a salt it's usually smaller, and in an alloy it also counts how the atoms share the space.", "Our own script averages the atoms' charges, and gives any maximum of the density on a bond between two like atoms of a non-metal or metalloid to those atoms.", "Electrons between the atoms, as in an electride, count as an atom's unless the density has a maximum there."], "values": {"mean_charges_e": {"Y": 1.82, "Pd": -0.48, "Cu": 0.06, "P": -0.59}, "charges_of_unlike_sites_e": {"Pd1": -0.33, "Pd2": -0.32, "Pd3": -0.64, "P1": -0.54, "P2": -0.62}, "mean_basin_volumes_Å3": {"Y": 15.2, "Pd": 17.8, "Cu": 13.1, "P": 17.5}}, "structure": {"cell": {"a": 4.112, "c": 9.899}, "sites": [["Y", "2g", 0, 0.5, 0.246], ["Pd", "1a", 0, 0, 0], ["Pd", "1b", 0.5, 0.5, 0], ["Pd", "2g", 0, 0.5, 0.6287], ["Cu", "1c", 0.5, 0.5, 0.5], ["P", "1d", 0, 0, 0.5], ["P", "2g", 0, 0.5, 0.8609]], "relaxed_in": "r²SCAN", "starting_structure": "a guess, made by putting other elements into a known structure and scaling its cell"}, "ground_state": {"method": "r²SCAN", "program": "our DFT code", "energy_above_hull_meV_per_atom": 107, "magnetic_order": "none"}, "run_times": {"this_property": ["Our DFT code, r²SCAN single point with Bader charges (10 atoms, 576 k-points): 46 s on 4 vCPUs (AMD EPYC)."]}}